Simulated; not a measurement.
{"material": "Pmmn Cu₃Sn(001) on R-3c AlF₃(11-20)", "family": "metals on semiconductors and insulators", "design": {"substrate": "AlF3", "film": "Cu3Sn", "fit": 1}, "method": "One abrupt interface between two stoichiometric slabs in vacuum, at 0 K, with the film strained to the substrate. Indices are on the axes of each space group's standard setting. Each crystal was relaxed beforehand in r²SCAN+rVV10 in VASP. The learned potential PET-MAD ranked its faces and endings, and with D3 chose the arrangement, and but for magnetic metals and some other magnets set the film's thinning and inner displacements and each slab's far face, which DFT holds as they are. r²SCAN+rVV10 in our DFT code (PAW, 480 eV, dipole correction) relaxed up to 6 Å on each side of the interface, and the same atoms of each slab alone, for up to three pairs of endings. The values are those of the pair with the highest work of separation less the cost of its two cuts, which is the potential's less what the bare slabs gain in DFT. Band edges are those of the unstrained bulk crystals in HSE06, plus any spin–orbit shift from r²SCAN in VASP, lined up by the atoms' potentials in each slab's middle, and followed to the interface along any field there.", "check_against_measurements": {"summary": "The barriers were compared with published measurements on 249 pairs, whatever face was measured and with a pair's two barriers related by its measured gap, and were 0.45 eV off for electrons and 0.53 for holes (root mean square), with the largest misses on wide gaps. Their differences between two substrates under one metal beat predicting none, though for electrons only narrowly without the gaps of over 5 eV, but those between two metals on one substrate didn't: they were 0.44 eV off against 0.38, though 70% of those measured at 0.2 eV or more had the right sign. The works were compared with those of 62 pairs, mostly from liquid drops on ceramics or glass and then raised by 28% (the median by which the solid metals' calculated surface energies exceed their liquids' measured surface tensions), and were 0.76 J/m² too high on average, most of all on nitrides, SiC and diamond, and their differences were worse than predicting none (1.04 against 0.54 J/m²). The dipole is unchecked. Where two metals' barriers were calculated to differ by 0.65 eV or more, the measured difference was typically a third of that, so a ranking of metals is the calculation's, and may not hold in real contacts. The 25 electron barriers that were calculated at 0.6 eV or less, with 1.5 eV or more for holes, were 0.5 eV too low on average. About a fifth of the library was added after this comparison: most of its magnets, ordered alloys and semimetals, every crystal of over 24 atoms, and those with Pr, Nd or a noble gas. Eleven electron barriers with those metals, seven of them Cr's, were then 0.77 eV off, or 0.43 without Cr on BN, which was 2.2 eV too low. Three more were stopped unfinished.", "properties": {"electron barrier": {"bar": "missed, with an error in a change of substrate of 0.63 eV, against a bar of 0.40 and 1.31 for predicting no change", "least_change_taken_as_resolved": "0.65 eV"}, "hole barrier": {"bar": "missed, with an error in a change of substrate of 0.80 eV, against a bar of 0.40 and 1.71 for predicting no change", "least_change_taken_as_resolved": "0.8 eV"}}, "failed": {"a barrier's change between two metals on one substrate": "an error of 0.44 eV, against a bar of 0.40 and 0.38 for predicting no change", "work of separation": "an error in a change of 1.04 J/m², against a bar of 0.45 and 0.54 for predicting no change"}}, "known_limit": "Against measurements of liquid metals on crystals with a gap, this method's works of separation did worse than predicting no change. They are those of ideal, clean faces, and can be many times the measured ones, above all on diamond, SiC and nitrides. Our DFT code often warns that a k-mesh, which is shifted off Γ, lacks the crystal's symmetry. For 107 bulk crystals with that warning, the HSE06 gaps were within 0.1 eV of VASP's. Its effect on the slabs is untested.", "warnings": ["Nothing tests how far the two crystals would react in time, or whether this interface could be grown. Other faces, endings or oxygen contents can give very different values."], "caution": "Some of these results are doubtful; see the notes after them.", "substrate": {"formula": "AlF3", "space_group": "R-3c", "lattice_lengths_A": [4.795, 4.795, 12.48], "face": "(11-20)", "cells_in_the_ending": 1, "outer_planes_before_relaxing": "F₂, F at 0.5 Å, Al₂ at 1.0 Å, F at 1.4 Å", "on_the_relaxed_bare_face": "each element's outermost atom lies at a depth of 0.0 Å for F and 1.4 Å for Al", "hse06_gap_eV": 10.75, "r2scan_rvv10_gap_without_spin_orbit_coupling_eV": 9.22, "spin_orbit_coupling_included": false, "bare_ionisation_energy_eV": 13.96, "bare_electron_affinity_eV": 3.22}, "film": {"formula": "Cu3Sn", "space_group": "Pmmn", "lattice_lengths_A": [4.282, 5.459, 4.757], "face": "(001)", "cells_in_the_ending": 1, "outer_planes_before_relaxing": "CuSn, Cu₂ at 0.9 Å, Cu₂ at 2.4 Å", "on_the_relaxed_bare_face": "each element's outermost atom lies at a depth of 0.0 Å for Sn and 0.5 Å for Cu", "note": "The lattice lengths are the unstrained crystal's, and the bare levels the strained film's.", "bare_work_function_eV": 4.62}, "fit": "3 cells of Cu₃Sn(001) on 2 of AlF₃(11-20), with [1-10] along [2-201], in 69.1 Å² and 200 atoms; the film is strained by +1.4% and −2.9% in the plane and +1.0% along its normal", "values": {"electron_barrier_eV": 1.52, "hole_barrier_eV": 9.23, "work_of_separation_J_per_m2": 0.2, "shortest_distance_across_A": 2.68, "interface_dipole_eV": -0.12}, "standard_errors": {}, "definitions": {"electron_barrier_eV": "The substrate's conduction edge less the Fermi level.", "hole_barrier_eV": "The Fermi level less the substrate's valence edge.", "work_of_separation_J_per_m2": "The energy to part the interface into two relaxed slabs, with the film still strained.", "shortest_distance_across_A": "The shortest distance between an atom of the substrate and one of the film.", "interface_dipole_eV": "How far joining raises the film's levels against the substrate's, from where a common vacuum level puts them."}, "search": ["the learned potential PET-MAD, with D3's dispersion, relaxed 32 placings, and has a work of separation of 0.45 J/m² for this one", "AlF₃ ends, before relaxing and in one cell of its face, in F₂, F at 0.5 Å, Al₂ at 1.0 Å, F at 1.4 Å", "Cu₃Sn ends, before relaxing and in one cell of its face, in CuSn, Cu₂ at 0.9 Å, Cu₂ at 2.4 Å"], "other_endings": [], "bonding": "shortest distance across 2.68 Å (Cu–F, the film's atom first); contacts within 1.17 times their covalent radii and 0.7 Å of both atoms' shortest: none", "structure": {"cell_A": [[0.395, 6.914, 0.0], [-9.994, 0.0, 0.0], [0.0, 0.0, 48.0]], "symbols": "F F F Al Al F F F F F F Al Al F F F F F F Al Al F F F F F F Al Al F F F F F F Al Al F F F F F F Al Al F F F F F F Al Al F F F F F F Al Al F F F F F F Al Al F F F F F F Al Al F F F F F F Al Al F F F F F F Al Al F F F F F F Al Al F F F F F F Al Al F F F F F F Al Al F F F F F F Al Al F F F Sn Cu Cu Cu Cu Cu Cu Sn Sn Cu Cu Cu Cu Cu Cu Sn Sn Cu Cu Cu Cu Cu Cu Sn Sn Cu Cu Cu Cu Cu Cu Sn Sn Cu Cu Cu Cu Cu Cu Sn Sn Cu Cu Cu Cu Cu Cu Sn Sn Cu Cu Cu Cu Cu Cu Sn Sn Cu Cu Cu Cu Cu Cu Sn Sn Cu Cu Cu Cu Cu Cu Sn", "substrate_atoms": 128, "positions_from_the_learned_potential_A": [[-1.77, 2.94, 6.58], [-3.38, 0.5, 6.76], [-2.17, 5.19, 7.62], [-2.55, 0.02, 8.09], [-2.27, 3.44, 8.06], [-2.35, 1.73, 8.7], [-3.82, 3.76, 8.88], [-0.57, 6.61, 8.88], [-3.14, 6.53, 9.5], [-1.23, 3.81, 9.44], [-9.88, 1.72, 9.94], [-9.77, 3.45, 10.4], [-0.02, 0.0, 10.41], [0.29, 5.18, 10.87], [-1.51, 0.34, 11.34], [-3.29, 3.12, 11.34], [-0.81, 3.11, 11.85], [-4.01, 0.34, 11.87], [-2.2, 5.19, 12.33], [-2.5, 0.0, 12.81], [-2.3, 3.46, 12.81], [-2.4, 1.73, 13.29], [-3.78, 3.81, 13.77], [-0.62, 6.56, 13.77], [-3.12, 6.56, 14.25], [-1.28, 3.81, 14.25], [0.1, 1.73, 14.72], [0.2, 3.46, 15.21], [-0.0, 0.0, 15.21], [0.3, 5.19, 15.69], [-1.48, 0.35, 16.16], [-3.32, 3.11, 16.16], [-0.82, 3.11, 16.65], [-3.98, 0.35, 16.65], [-2.2, 5.19, 17.12], [-2.5, 0.0, 17.61], [-2.3, 3.46, 17.61], [-2.4, 1.73, 18.09], [-3.78, 3.81, 18.56], [-0.62, 6.56, 18.56], [-3.12, 6.56, 19.05], [-1.28, 3.81, 19.05], [0.1, 1.73, 19.52], [0.2, 3.46, 20.0], [-0.0, 0.0, 20.0], [0.29, 5.19, 20.53], [-1.51, 0.38, 20.95], [-3.29, 3.09, 20.95], [-0.76, 3.11, 21.51], [-4.03, 0.34, 21.51], [-2.19, 5.19, 21.94], [-2.51, 0.02, 22.37], [-2.27, 3.45, 22.37], [-2.4, 1.73, 22.9], [-3.76, 3.87, 23.28], [-0.64, 6.52, 23.31], [-3.04, 6.61, 23.96], [-1.36, 3.76, 23.97], [-9.88, 1.74, 24.13], [-4.75, 3.45, 24.64], [-5.01, 0.0, 24.68], [-4.69, 5.17, 25.22], [-0.91, 0.49, 26.04], [-3.89, 2.94, 25.99], [-6.76, 2.94, 6.58], [-8.38, 0.5, 6.76], [-7.17, 5.19, 7.62], [-7.54, 0.02, 8.09], [-7.26, 3.44, 8.06], [-7.35, 1.73, 8.7], [-8.81, 3.76, 8.88], [-5.57, 6.61, 8.88], [-8.14, 6.53, 9.5], [-6.23, 3.81, 9.44], [-4.88, 1.72, 9.94], [-4.78, 3.45, 10.4], [-5.02, 0.0, 10.41], [-4.71, 5.18, 10.87], [-6.51, 0.34, 11.34], [-8.29, 3.12, 11.34], [-5.8, 3.11, 11.85], [-9.0, 0.34, 11.87], [-7.2, 5.19, 12.33], [-7.5, 0.0, 12.81], [-7.3, 3.46, 12.81], [-7.4, 1.73, 13.29], [-8.78, 3.81, 13.77], [-5.62, 6.56, 13.77], [-8.12, 6.56, 14.25], [-6.28, 3.81, 14.25], [-4.9, 1.73, 14.72], [-4.8, 3.46, 15.21], [-5.0, 0.0, 15.21], [-4.7, 5.19, 15.69], [-6.48, 0.35, 16.16], [-8.31, 3.11, 16.16], [-5.82, 3.11, 16.65], [-8.98, 0.35, 16.65], [-7.2, 5.19, 17.12], [-7.5, 0.0, 17.61], [-7.3, 3.46, 17.61], [-7.4, 1.73, 18.09], [-8.78, 3.81, 18.56], [-5.62, 6.56, 18.56], [-8.12, 6.56, 19.05], [-6.28, 3.81, 19.05], [-4.9, 1.73, 19.52], [-4.8, 3.46, 20.0], [-5.0, 0.0, 20.0], [-4.7, 5.18, 20.53], [-6.5, 0.36, 20.97], [-8.3, 3.09, 20.97], [-5.77, 3.12, 21.51], [-9.03, 0.35, 21.51], [-7.21, 5.18, 21.97], [-7.52, 0.01, 22.39], [-7.28, 3.44, 22.39], [-7.4, 1.73, 22.91], [-8.75, 3.84, 23.37], [-5.65, 6.52, 23.35], [-8.06, 6.62, 23.98], [-6.35, 3.76, 23.97], [-4.9, 1.73, 24.08], [-9.78, 3.45, 24.72], [-0.06, 0.02, 24.69], [0.3, 5.19, 25.23], [-5.69, 0.53, 26.11], [-9.15, 2.95, 26.19], [-7.29, 4.34, 41.42], [-8.82, 6.65, 40.99], [-8.23, 2.01, 40.46], [-6.34, 6.67, 40.47], [-0.02, 0.94, 38.95], [-8.02, 5.44, 38.95], [-5.56, 5.5, 38.33], [-7.48, 0.89, 38.07], [-7.29, 4.34, 36.56], [-8.82, 6.65, 36.36], [-8.24, 2.02, 35.67], [-6.34, 6.67, 35.67], [-0.0, 0.91, 34.18], [-8.04, 5.47, 34.18], [-5.56, 5.5, 33.49], [-7.49, 0.89, 33.32], [-7.29, 4.35, 31.78], [-8.82, 6.64, 31.55], [-8.23, 2.0, 30.91], [-6.37, 6.72, 30.93], [-0.01, 0.92, 29.43], [-8.04, 5.47, 29.38], [-5.56, 5.48, 28.93], [-7.49, 0.88, 28.47], [-0.76, 2.04, 41.42], [-2.29, 4.34, 40.99], [-1.31, 6.62, 40.46], [0.19, 4.37, 40.47], [-3.09, 5.55, 38.95], [-1.49, 3.14, 38.95], [-9.02, 3.19, 38.33], [-0.56, 5.5, 38.07], [-0.76, 2.04, 36.56], [-2.29, 4.34, 36.36], [-1.31, 6.63, 35.67], [0.19, 4.36, 35.67], [-3.07, 5.52, 34.18], [-1.51, 3.17, 34.18], [-9.02, 3.19, 33.49], [-0.55, 5.49, 33.32], [-0.76, 2.04, 31.79], [-2.29, 4.34, 31.57], [-1.29, 6.58, 30.95], [0.18, 4.38, 30.91], [-3.08, 5.51, 29.4], [-1.52, 3.16, 29.41], [-9.03, 3.19, 28.82], [-0.57, 5.51, 28.48], [-3.83, 6.65, 41.42], [-5.75, 2.04, 40.99], [-4.77, 4.31, 40.46], [-3.27, 2.06, 40.47], [-6.56, 3.24, 38.95], [-4.95, 0.83, 38.95], [-2.49, 0.89, 38.33], [-4.02, 3.19, 38.07], [-3.82, 6.65, 36.56], [-5.75, 2.04, 36.36], [-4.77, 4.32, 35.67], [-3.27, 2.06, 35.67], [-6.53, 3.21, 34.18], [-4.97, 0.86, 34.18], [-2.49, 0.88, 33.5], [-4.02, 3.19, 33.35], [-3.83, 6.64, 31.79], [-5.77, 2.05, 31.58], [-4.76, 4.29, 30.99], [-3.29, 2.09, 30.99], [-6.54, 3.2, 29.4], [-4.98, 0.86, 29.44], [-2.5, 0.89, 28.94], [-4.03, 3.18, 28.52]], "relaxed_positions_A": [[-1.77, 2.94, 6.58], [-3.38, 0.5, 6.76], [-2.17, 5.19, 7.62], [-2.55, 0.02, 8.09], [-2.27, 3.44, 8.06], [-2.35, 1.73, 8.7], [-3.82, 3.76, 8.88], [-0.57, 6.61, 8.88], [-3.14, 6.53, 9.5], [-1.23, 3.81, 9.44], [-9.88, 1.72, 9.94], [-9.77, 3.45, 10.4], [-0.02, 0.0, 10.41], [0.29, 5.18, 10.87], [-1.51, 0.34, 11.34], [-3.29, 3.12, 11.34], [-0.81, 3.11, 11.85], [-4.01, 0.34, 11.87], [-2.2, 5.19, 12.33], [-2.5, 0.0, 12.81], [-2.3, 3.46, 12.81], [-2.4, 1.73, 13.29], [-3.78, 3.81, 13.77], [-0.62, 6.56, 13.77], [-3.12, 6.56, 14.25], [-1.28, 3.81, 14.25], [0.1, 1.73, 14.72], [0.2, 3.46, 15.21], [0.0, 0.0, 15.21], [0.3, 5.19, 15.69], [-1.48, 0.35, 16.16], [-3.32, 3.11, 16.16], [-0.82, 3.11, 16.65], [-3.98, 0.35, 16.65], [-2.2, 5.19, 17.12], [-2.5, 0.0, 17.61], [-2.3, 3.46, 17.61], [-2.4, 1.73, 18.09], [-3.78, 3.81, 18.56], [-0.62, 6.56, 18.56], [-3.12, 6.56, 19.05], [-1.28, 3.81, 19.05], [0.1, 1.73, 19.52], [0.2, 3.46, 20.0], [0.0, 0.0, 20.0], [0.29, 5.19, 20.49], [-1.51, 0.38, 20.91], [-3.28, 3.1, 20.91], [-0.78, 3.11, 21.47], [-4.01, 0.34, 21.46], [-2.18, 5.19, 21.88], [-2.5, 0.02, 22.36], [-2.28, 3.46, 22.37], [-2.41, 1.74, 22.85], [-3.79, 3.87, 23.21], [-0.61, 6.57, 23.24], [-3.04, 6.58, 23.88], [-1.35, 3.8, 23.89], [-9.88, 1.78, 24.13], [-4.67, 3.44, 24.66], [-4.93, -0.01, 24.75], [-4.71, 5.16, 25.2], [-1.18, 0.56, 25.87], [-3.52, 2.99, 25.77], [-6.76, 2.94, 6.58], [-8.38, 0.5, 6.76], [-7.17, 5.19, 7.62], [-7.54, 0.02, 8.09], [-7.26, 3.44, 8.06], [-7.35, 1.73, 8.7], [-8.81, 3.76, 8.88], [-5.57, 6.61, 8.88], [-8.14, 6.53, 9.5], [-6.23, 3.81, 9.44], [-4.88, 1.72, 9.94], [-4.78, 3.45, 10.4], [-5.02, 0.0, 10.41], [-4.71, 5.18, 10.87], [-6.51, 0.34, 11.34], [-8.29, 3.12, 11.34], [-5.8, 3.11, 11.85], [-9.0, 0.34, 11.87], [-7.2, 5.19, 12.33], [-7.5, 0.0, 12.81], [-7.3, 3.46, 12.81], [-7.4, 1.73, 13.29], [-8.78, 3.81, 13.77], [-5.62, 6.56, 13.77], [-8.12, 6.56, 14.25], [-6.28, 3.81, 14.25], [-4.9, 1.73, 14.72], [-4.8, 3.46, 15.21], [-5.0, 0.0, 15.21], [-4.7, 5.19, 15.69], [-6.48, 0.35, 16.16], [-8.31, 3.11, 16.16], [-5.82, 3.11, 16.65], [-8.98, 0.35, 16.65], [-7.2, 5.19, 17.12], [-7.5, 0.0, 17.61], [-7.3, 3.46, 17.61], [-7.4, 1.73, 18.09], [-8.78, 3.81, 18.56], [-5.62, 6.56, 18.56], [-8.12, 6.56, 19.05], [-6.28, 3.81, 19.05], [-4.9, 1.73, 19.52], [-4.8, 3.46, 20.0], [-5.0, 0.0, 20.0], [-4.7, 5.18, 20.49], [-6.48, 0.33, 20.99], [-8.3, 3.14, 20.97], [-5.8, 3.13, 21.47], [-8.99, 0.34, 21.46], [-7.18, 5.2, 21.98], [-7.52, 0.02, 22.44], [-7.27, 3.46, 22.43], [-7.4, 1.74, 22.87], [-8.73, 3.85, 23.39], [-5.68, 6.58, 23.44], [-8.11, 6.66, 23.95], [-6.29, 3.74, 23.94], [-4.93, 1.73, 24.12], [-9.81, 3.5, 24.75], [-0.11, 0.07, 24.71], [0.26, 5.25, 25.18], [-5.11, 0.53, 26.3], [-9.17, 3.0, 26.19], [-7.35, 4.3, 41.53], [-8.88, 6.6, 41.1], [-8.3, 1.96, 40.57], [-6.41, 6.63, 40.57], [-0.09, 0.89, 39.06], [-8.08, 5.4, 39.06], [-5.62, 5.45, 38.44], [-7.55, 0.84, 38.17], [-7.35, 4.3, 36.67], [-8.88, 6.6, 36.46], [-8.3, 1.97, 35.78], [-6.4, 6.62, 35.78], [-0.07, 0.86, 34.28], [-8.1, 5.43, 34.28], [-5.62, 5.44, 33.6], [-7.56, 0.84, 33.34], [-7.37, 4.29, 31.85], [-8.89, 6.59, 31.6], [-8.27, 1.92, 30.87], [-6.45, 6.68, 30.89], [-0.08, 0.84, 29.46], [-8.11, 5.42, 29.44], [-5.63, 5.43, 28.93], [-7.58, 0.8, 28.34], [-0.82, 1.99, 41.53], [-2.35, 4.29, 41.1], [-1.37, 6.57, 40.57], [0.13, 4.32, 40.57], [-3.16, 5.5, 39.06], [-1.55, 3.09, 39.06], [-9.08, 3.15, 38.44], [-0.62, 5.45, 38.17], [-0.82, 1.99, 36.67], [-2.35, 4.3, 36.46], [-1.37, 6.58, 35.78], [0.13, 4.32, 35.78], [-3.14, 5.47, 34.28], [-1.57, 3.12, 34.28], [-9.08, 3.15, 33.63], [-0.62, 5.45, 33.37], [-0.8, 1.98, 31.87], [-2.36, 4.3, 31.65], [-1.35, 6.54, 30.95], [0.1, 4.34, 30.92], [-3.16, 5.48, 29.49], [-1.57, 3.11, 29.49], [-9.1, 3.13, 28.87], [-0.66, 5.45, 28.49], [-3.89, 6.6, 41.53], [-5.82, 1.99, 41.1], [-4.83, 4.27, 40.57], [-3.34, 2.02, 40.57], [-6.62, 3.2, 39.06], [-5.02, 0.79, 39.06], [-2.55, 0.84, 38.44], [-4.09, 3.14, 38.17], [-3.89, 6.6, 36.67], [-5.82, 1.99, 36.46], [-4.84, 4.27, 35.78], [-3.33, 2.01, 35.78], [-6.6, 3.17, 34.28], [-5.04, 0.82, 34.28], [-2.55, 0.84, 33.61], [-4.08, 3.14, 33.4], [-3.9, 6.61, 31.86], [-5.82, 2.01, 31.65], [-4.84, 4.27, 31.02], [-3.35, 2.03, 31.01], [-6.61, 3.12, 29.45], [-5.07, 0.83, 29.48], [-2.57, 0.85, 28.95], [-4.08, 3.15, 28.61]], "largest_force_eV_per_A": 0.062}, "notes_on_the_results": {"warnings": ["The joined cell has rearranged, moving an atom of F in AlF₃ by 1.5 Å, and another search could end elsewhere."]}, "run_times": ["structure search with the learned potential PET-MAD and D3 (200 atoms): 904 s on 16 vCPUs (AMD EPYC).", "r²SCAN+rVV10 potentials and edges of a bulk crystal in our DFT code (8 atoms): 9 s on 16 vCPUs (AMD EPYC).", "HSE06 band edges of a bulk crystal in our DFT code (8 atoms): 10 s on 16 vCPUs (Intel Xeon).", "r²SCAN+rVV10 relaxation of a slab in our DFT code, 3 runs (72 to 200 atoms): 85 to 976 s each on 16 vCPUs (Intel Xeon).", "r²SCAN+rVV10 single point of a slab in our DFT code (200 atoms): 303 s on 60 vCPUs (AMD EPYC).", "r²SCAN+rVV10 single point of a slab in our DFT code, 2 runs (72 to 128 atoms): 155 to 349 s each on 16 vCPUs (Intel Xeon)."]}